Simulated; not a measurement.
{"material": "amorphous Si₈₀Sc₂₀ oxide", "family": "silicate, aluminate and oxynitride glasses", "design": {"Al": 0, "Mg": 0, "Sr": 0, "La": 0, "Y": 0, "Sc": 20, "Ta": 0, "Ti": 0, "nitrogen": 0}, "nominal_atomic_percent": {"Si": 27.59, "Sc": 6.9, "O": 65.52}, "method": "One small cell of this glass, which a learned potential quenched from the melt. r²SCAN in the DFT code relaxed the atoms without spin, in a cell whose volume the potential had set, and HSE06 was run on the result. A gap lies between a cell's highest filled and lowest empty levels at Γ, so tail and defect states count. The formation energy is from the elements' crystals and O₂ and N₂ molecules, with no correction. The quench is many orders of magnitude faster than any real melt's, and the glass has no hydrogen or pores, so a deposited film may be denser or lighter. This composition may crystallise or unmix when it is really melted.", "check_against_measurements": "None of these values has been checked against measurements.", "atoms_in_the_cell": {"O": 53, "Sc": 6, "Si": 22}, "shows_crystalline_order": false, "formation_energy_ev_per_atom": -3.064, "r2scan_gap_ev": 4.201, "hse06_gap_ev": 5.564, "relaxation": {"converged": true, "steps": 6, "energy_change_ev": -0.11, "largest_force_left_ev_per_angstrom": 0.055}, "structure_from_the_learned_potential": {"cubic_cell_side_angstrom": 10.619, "positions_angstrom": {"O": [[6.712, 2.184, 7.579], [6.572, 1.666, 10.534], [8.274, 0.094, 6.518], [2.733, 0.249, 6.242], [9.956, 5.117, 10.366], [8.69, 6.734, 5.542], [4.389, 5.754, 1.601], [9.856, 4.553, 4.72], [3.01, 9.83, 8.683], [6.612, 6.497, 2.344], [2.778, 4.793, 7.881], [0.476, 7.896, 0.505], [2.914, 6.889, 3.968], [6.087, 4.534, 8.41], [8.068, 4.196, 6.614], [0.176, 2.665, 10.056], [6.163, 10.479, 8.845], [5.965, 6.347, 5.181], [9.439, 1.24, 2.919], [7.035, 6.853, 7.635], [3.692, 0.71, 2.292], [3.129, 3.404, 2.2], [1.791, 5.857, 1.799], [4.839, 8.977, 3.105], [0.198, 10.352, 6.479], [6.96, 8.619, 5.656], [0.607, 10.502, 10.201], [6.225, 4.083, 0.966], [0.738, 6.476, 5.656], [10.345, 6.947, 3.375], [3.106, 1.931, 10.618], [1.234, 1.601, 1.874], [6.877, 1.931, 2.407], [2.048, 7.1, 9.108], [8.474, 3.465, 9.01], [1.659, 8.829, 4.863], [7.964, 2.671, 4.552], [2.692, 4.614, 10.497], [2.943, 8.961, 1.312], [1.104, 0.728, 4.27], [4.546, 6.685, 8.577], [7.964, 9.983, 0.205], [9.723, 0.955, 8.452], [5.321, 10.017, 0.676], [1.727, 1.555, 8.35], [8.643, 3.078, 0.909], [7.361, 0.102, 4.124], [9.895, 2.265, 6.19], [0.196, 9.761, 2.372], [4.221, 1.535, 7.997], [6.39, 6.347, 10.293], [2.987, 7.241, 6.645], [5.698, 0.197, 6.273]], "Sc": [[5.069, 7.064, 3.553], [1.32, 7.774, 2.563], [2.079, 8.933, 10.122], [1.014, 6.004, 10.506], [9.797, 9.449, 0.659], [3.032, 3.198, 9.082]], "Si": [[0.346, 0.692, 2.853], [4.246, 9.828, 1.889], [6.54, 0.021, 10.432], [1.439, 10.327, 5.449], [6.01, 5.69, 1.122], [6.043, 6.15, 8.708], [7.063, 2.719, 1.029], [7.941, 1.466, 3.502], [2.821, 1.889, 1.57], [7.328, 3.611, 7.917], [2.925, 0.512, 7.806], [10.003, 6.199, 4.755], [3.06, 6.371, 8.021], [9.655, 0.798, 6.859], [9.461, 3.617, 10.252], [5.753, 0.923, 7.716], [8.989, 3.455, 5.506], [2.103, 7.281, 5.317], [7.049, 10.194, 5.611], [7.155, 7.049, 5.989], [0.416, 1.244, 9.338], [3.023, 4.847, 1.457]]}}, "structure_relaxed_by_dft": {"cubic_cell_side_angstrom": 10.619, "positions_angstrom": {"O": [[6.665, 2.212, 7.594], [6.531, 1.697, 10.501], [8.245, 0.133, 6.498], [2.717, 0.189, 6.239], [9.976, 5.088, 10.333], [8.708, 6.752, 5.568], [4.394, 5.756, 1.589], [9.849, 4.566, 4.727], [3.008, 9.82, 8.7], [6.609, 6.493, 2.362], [2.835, 4.8, 7.908], [0.472, 7.883, 0.509], [2.88, 6.889, 3.975], [6.11, 4.585, 8.425], [8.034, 4.203, 6.59], [0.174, 2.624, 10.043], [6.164, 10.483, 8.833], [5.981, 6.366, 5.208], [9.452, 1.238, 2.932], [7.061, 6.898, 7.659], [3.724, 0.722, 2.304], [3.133, 3.421, 2.212], [1.805, 5.878, 1.772], [4.853, 8.966, 3.108], [0.171, 10.358, 6.463], [6.976, 8.635, 5.644], [0.571, 10.456, 10.19], [6.239, 4.1, 0.953], [0.751, 6.434, 5.726], [10.38, 6.948, 3.424], [3.143, 1.964, 0.02], [1.259, 1.583, 1.863], [6.882, 1.906, 2.364], [2.068, 7.09, 9.127], [8.47, 3.454, 8.988], [1.61, 8.788, 4.885], [7.952, 2.687, 4.521], [2.669, 4.61, 10.499], [2.94, 8.989, 1.323], [1.116, 0.684, 4.247], [4.57, 6.724, 8.599], [7.974, 10.053, 0.204], [9.694, 0.942, 8.44], [5.334, 10.02, 0.678], [1.705, 1.508, 8.352], [8.648, 3.06, 0.885], [7.344, 0.104, 4.092], [9.868, 2.274, 6.179], [0.174, 9.754, 2.334], [4.192, 1.506, 7.971], [6.418, 6.377, 10.313], [3.01, 7.231, 6.652], [5.696, 0.208, 6.257]], "Sc": [[5.083, 7.049, 3.572], [1.331, 7.76, 2.583], [2.092, 8.92, 10.144], [1.013, 6.002, 10.506], [9.765, 9.398, 0.66], [3.014, 3.204, 9.098]], "Si": [[0.349, 0.676, 2.834], [4.263, 9.831, 1.902], [6.531, 0.05, 10.423], [1.416, 10.292, 5.443], [6.018, 5.703, 1.13], [6.071, 6.194, 8.73], [7.065, 2.727, 1.0], [7.94, 1.47, 3.479], [2.852, 1.903, 1.596], [7.31, 3.635, 7.912], [2.908, 0.481, 7.803], [10.026, 6.201, 4.806], [3.094, 6.386, 8.04], [9.632, 0.808, 6.838], [9.473, 3.596, 10.228], [5.735, 0.928, 7.7], [8.966, 3.463, 5.492], [2.1, 7.25, 5.341], [7.036, 10.203, 5.582], [7.174, 7.068, 6.01], [0.386, 1.197, 9.325], [3.031, 4.853, 1.452]]}}, "run_times": ["a learned potential's quench at 7 K/ps in LAMMPS, 4 melts to a run, 4 runs (400 to 403 atoms): 4,394 to 4,517 s each on 4 vCPUs (AMD EPYC).", "a learned potential's quench of 6 small cells in LAMMPS (81 atoms): 215 s on 4 vCPUs (AMD EPYC).", "r²SCAN relaxation, 6 runs (79 to 81 atoms): 36 to 144 s each on 16 vCPUs (AMD EPYC, Intel Xeon).", "r²SCAN single point, 6 runs (79 to 81 atoms): 6 to 30 s each on 16 vCPUs (AMD EPYC, Intel Xeon).", "HSE06 single point, 6 runs (79 to 81 atoms): 28 to 114 s each on 16 vCPUs (AMD EPYC, Intel Xeon)."]}